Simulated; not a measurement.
{"series": "Paramagnetic pairs with Si on a site of N in β-Si₃N₄, at the charge -1", "what_changes": "its partner (a small v is a vacancy)", "about": "These values are gathered from the members' own records, and the series may have further members that aren't given here. A pair of members is compared in the methods that have both. The methods disagree on it if two put it in opposite orders, each by more than any stated margin, and it's otherwise too close to tell if one is within that margin. Signs are counted likewise. A percentage is null where the mean size is within the margin. Agreement between methods doesn't show that they're right.", "quantities": [{"quantity": "the principal hyperfine coupling of ¹⁴N, for the shell and along the axis where it's largest in HSE06, in MHz", "methods_and_checks": ["These are calculated by DFT in VASP, in HSE06, a dielectric-dependent PBE0, r²SCAN and PBEsol, all at HSE06's static structure, with no spin–orbit coupling. Even in the hybrids, a small isotropic part can be off by tens of per cent or more for that reason, as each record's tests on radicals show. Each cell has one k-point. For the same spin density a coupling goes as 1/S. Against measured couplings, HSE06's median error in size was 7% for nuclei other than transition-metal guests' own, which passed our check, and 39% for those, which missed it: d³ and d⁵ ions were too small, and the d⁷ and d⁸ ions of Co, Ni and Cu too large."], "members": [{"member": "C_N, S = 1/2", "note": "on site 1 of N's 2 kinds (3 Si at a mean 1.73 Å in the crystal) and site 1 of N's 2 kinds (3 Si at a mean 1.73 Å in the crystal); never the lowest charge", "HSE06": 48.8, "DD-PBE0": 48.7, "r²SCAN": 50.0, "PBEsol": 48.1}, {"member": "H_i, S = 1/2", "note": "on site 2 of N's 2 kinds (3 Si at a mean 1.74 Å in the crystal); never the lowest charge", "HSE06": 16.7, "DD-PBE0": 16.7, "r²SCAN": 18.0, "PBEsol": 16.8}, {"member": "O_N, S = 1/2", "note": "on site 2 of N's 2 kinds (3 Si at a mean 1.74 Å in the crystal) and site 2 of N's 2 kinds (3 Si at a mean 1.74 Å in the crystal)", "HSE06": 18.7, "DD-PBE0": 18.7, "r²SCAN": 20.4, "PBEsol": 17.4}, {"member": "Si_N, S = 1/2", "note": "on site 1 of N's 2 kinds (3 Si at a mean 1.73 Å in the crystal) and site 1 of N's 2 kinds (3 Si at a mean 1.73 Å in the crystal); never the lowest charge", "HSE06": 49.6, "DD-PBE0": 49.7, "r²SCAN": 53.2, "PBEsol": 44.4}, {"member": "v_N, S = 1/2", "note": "on site 2 of N's 2 kinds (3 Si at a mean 1.74 Å in the crystal) and site 2 of N's 2 kinds (3 Si at a mean 1.74 Å in the crystal); never the lowest charge", "HSE06": 24.6, "DD-PBE0": 24.6, "r²SCAN": 27.0, "PBEsol": 21.5}], "agreement": {"margin": 1.0, "all methods": {"on_each_member's_sign": {"agree": 5, "disagree": 0}, "on_each_pair's_order": {"agree": 8, "disagree": 1, "too_close_to_tell": 1}}, "DD-PBE0 against HSE06": {"on_each_member's_sign": {"agree": 5, "disagree": 0}, "on_each_pair's_order": {"agree": 9, "disagree": 0, "too_close_to_tell": 1}, "mean_difference": 0.0, "mean_absolute_difference_as_percent_of_the_mean_size": 0.1, "mean_absolute_difference_in_changes_between_members_as_percent_of_their_mean_size": 0.4}, "r²SCAN against HSE06": {"on_each_member's_sign": {"agree": 5, "disagree": 0}, "on_each_pair's_order": {"agree": 9, "disagree": 0, "too_close_to_tell": 1}, "mean_difference": 2.04, "mean_absolute_difference_as_percent_of_the_mean_size": 6.4, "mean_absolute_difference_in_changes_between_members_as_percent_of_their_mean_size": 6.2}, "PBEsol against HSE06": {"on_each_member's_sign": {"agree": 5, "disagree": 0}, "on_each_pair's_order": {"agree": 8, "disagree": 0, "too_close_to_tell": 2}, "mean_difference": -2.04, "mean_absolute_difference_as_percent_of_the_mean_size": 6.6, "mean_absolute_difference_in_changes_between_members_as_percent_of_their_mean_size": 13.6}}}, {"quantity": "the principal hyperfine coupling of ²⁹Si, for the shell and along the axis where it's largest in HSE06, in MHz", "methods_and_checks": ["These are calculated by DFT in VASP, in HSE06, a dielectric-dependent PBE0, r²SCAN and PBEsol, all at HSE06's static structure, with no spin–orbit coupling. Even in the hybrids, a small isotropic part can be off by tens of per cent or more for that reason, as each record's tests on radicals show. Each cell has one k-point. For the same spin density a coupling goes as 1/S. Against measured couplings, HSE06's median error in size was 7% for nuclei other than transition-metal guests' own, which passed our check, and 39% for those, which missed it: d³ and d⁵ ions were too small, and the d⁷ and d⁸ ions of Co, Ni and Cu too large."], "members": [{"member": "C_N, S = 1/2", "note": "on site 1 of N's 2 kinds (3 Si at a mean 1.73 Å in the crystal) and site 1 of N's 2 kinds (3 Si at a mean 1.73 Å in the crystal); never the lowest charge", "HSE06": -127.0, "DD-PBE0": -127.0, "r²SCAN": -125.0, "PBEsol": -138.0}, {"member": "H_i, S = 1/2", "note": "on site 2 of N's 2 kinds (3 Si at a mean 1.74 Å in the crystal); never the lowest charge", "HSE06": -512.0, "DD-PBE0": -512.0, "r²SCAN": -500.0, "PBEsol": -474.0}, {"member": "O_N, S = 1/2", "note": "on site 2 of N's 2 kinds (3 Si at a mean 1.74 Å in the crystal) and site 2 of N's 2 kinds (3 Si at a mean 1.74 Å in the crystal)", "HSE06": -1157.0, "DD-PBE0": -1159.0, "r²SCAN": -1183.0, "PBEsol": -1056.0}, {"member": "Si_N, S = 1/2", "note": "on site 1 of N's 2 kinds (3 Si at a mean 1.73 Å in the crystal) and site 1 of N's 2 kinds (3 Si at a mean 1.73 Å in the crystal); never the lowest charge", "HSE06": -122.0, "DD-PBE0": -121.0, "r²SCAN": -129.0, "PBEsol": -126.0}, {"member": "v_N, S = 1/2", "note": "on site 2 of N's 2 kinds (3 Si at a mean 1.74 Å in the crystal) and site 2 of N's 2 kinds (3 Si at a mean 1.74 Å in the crystal); never the lowest charge", "HSE06": -815.0, "DD-PBE0": -816.0, "r²SCAN": -833.0, "PBEsol": -737.0}], "agreement": {"margin": 1.0, "all methods": {"on_each_member's_sign": {"agree": 5, "disagree": 0}, "on_each_pair's_order": {"agree": 9, "disagree": 1}}, "DD-PBE0 against HSE06": {"on_each_member's_sign": {"agree": 5, "disagree": 0}, "on_each_pair's_order": {"agree": 10, "disagree": 0}, "mean_difference": -0.4, "mean_absolute_difference_as_percent_of_the_mean_size": 0.1, "mean_absolute_difference_in_changes_between_members_as_percent_of_their_mean_size": 0.3}, "r²SCAN against HSE06": {"on_each_member's_sign": {"agree": 5, "disagree": 0}, "on_each_pair's_order": {"agree": 9, "disagree": 1}, "mean_difference": -7.4, "mean_absolute_difference_as_percent_of_the_mean_size": 2.4, "mean_absolute_difference_in_changes_between_members_as_percent_of_their_mean_size": 3.5}, "PBEsol against HSE06": {"on_each_member's_sign": {"agree": 5, "disagree": 0}, "on_each_pair's_order": {"agree": 10, "disagree": 0}, "mean_difference": 40.4, "mean_absolute_difference_as_percent_of_the_mean_size": 8.5, "mean_absolute_difference_in_changes_between_members_as_percent_of_their_mean_size": 11.1}}}]}